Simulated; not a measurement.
{"property": "nucleation of a metal on a surface: a small cluster, flat against heaped", "metal": "Cu", "atoms": 2, "substrate": "α-cristobalite SiO₂(101) with 2.4 OSiMe₃ and 2.4 OH per nm²", "series": ["Cu clusters on α-cristobalite SiO₂(101) with 2.4 OSiMe₃ and 2.4 OH per nm², by the number of atoms", "Clusters of 2 atoms on α-cristobalite SiO₂(101) with 2.4 OSiMe₃ and 2.4 OH per nm², by the metal", "Clusters of 2 Cu atoms, by the substrate"], "slab": "The slab was cut from the bulk crystal, with two sheets of tetrahedra. Its lowest layers are held at the bulk's places, and their cut bonds are capped with H. Its top was annealed with the learned potential PET-MAD-S 1.6, and r²SCAN+rVV10 then chose among several forms. SiMe₃ took the place of H in half of the silanols. Its cell has 160 atoms. The groups are crowded, and this is one of several ways to place them.", "method": "Plane-wave PAW DFT, with a dipole correction, a 2×2 k-mesh and 0.03 eV of Gaussian smearing, from which the energies are extrapolated to none. r²SCAN+rVV10 (cutoff 570 eV) chose the structures. PBEsol (510 eV) and rev-vdW-DF2 (510 eV) relaxed those again wherever they give a value, with no wider search. All are on r²SCAN+rVV10's lattice. HSE06+D3(BJ) (510 eV) gives single points on r²SCAN+rVV10's structures. In the DFT code each final energy had a search for lower electronic states with collinear spins, which doesn't try every magnetic order. There is no spin–orbit, zero-point or thermal term, and no vibrations were calculated. The free atom is in each method's lowest state, which needn't be the real atom's.", "search": "The learned potentials PET-MAD-S v1.6.0 and PET-OMat-S v1.0.0 (with D3) and a third one relaxed 406 random, grown and altered starts, some of them as deep as the lone adatom, and any that split or came within 4.3 Å of its periodic image was dropped. r²SCAN+rVV10 at 450 eV on a 1×1 k-mesh shifted off Γ began to relax 20 of their low structures, and went on with 9, of which 3 had the full settings. A potential also chose some of the relaxations' steps, but every structure here ends on DFT's own forces (at most 0.06 eV/Å, or 0.08 in the other relaxed methods).", "definitions": "A cluster is heaped if an atom sits on top of others, or stands over 1.2 Å above one and clearly further from the slab, so an upright one counts. Any other is called flat, and can be tilted, puckered or even three-dimensional. Either may be a saddle. One under which a bond of the slab has parted counts apart, as reacted. Reactions, alloying and defects weren't searched for. But for their difference, the energies are of the lower of flat and heaped, and a positive binding is a gain.", "known_errors": "This method missed our own marks against measurements. In r²SCAN+rVV10, dimers' binding on metals had a median error of 47% (0.09 eV; always guessing the measured median gives 34%), too strong in 6 of 14, with the right sign in 10 of 11 changes over 0.1 eV. Lone atoms' binding, nearly all on metals, had a median error of 26% (0.53 eV; always guessing the measured median gives 15%), too strong in 21 of 26, with the right sign in 48 of 62 changes over 0.1 eV. Whether the flat cluster of six is the lower gave the observed wetting in 50 of 59 pairs, and wrongly said 'wets' in 9 and 'does not wet' in 0, while guessing that metals alone are wetted gets 50. No nitride, silica or passivated face was among these. A search of twice the effort from another seed, on 25 random pairs of this sort, ended over 0.1 eV lower for 8 of 129 structures and as much higher for 1 (by at most 1.2 eV, or 11% of that one's binding against free atoms). It found 6 forms that the first hadn't, and missed 3. With a denser mesh (and a metal one layer thicker) or a wider sheet, the binding per atom of 12 clusters of four against free atoms moved by at most 0.09 eV (2%). Heaped less flat moved by at most 0.11 eV (10% of its mean size), but for one case whose new search missed the lowest heap, by 2.0 eV.", "doubts": ["Some of these results are doubtful; see the notes after them."], "energies_eV": {"binding per atom, against lone adatoms": {"r²SCAN+rVV10": 1.26, "PBEsol": 1.41, "rev-vdW-DF2": 1.21, "HSE06+D3(BJ)": 1.12}, "binding of the last atom, against a lone adatom": {"r²SCAN+rVV10": 2.52, "PBEsol": 2.82, "rev-vdW-DF2": 2.42, "HSE06+D3(BJ)": 2.23}, "energy per atom over the bulk metal": {"r²SCAN+rVV10": 2.15, "PBEsol": 2.1, "rev-vdW-DF2": 1.92}, "binding per atom, against free atoms": {"r²SCAN+rVV10": 1.98, "PBEsol": 1.98, "rev-vdW-DF2": 1.67, "HSE06+D3(BJ)": 1.59}}, "agreement_on_the_sign": {"binding per atom, against lone adatoms": "all 4 methods agree"}, "forms_not_found": {"heaped": "Of the heaped structures that r²SCAN+rVV10 followed, 8 became flat."}, "structures_in_r²SCAN+rVV10": {"surface_cell_ang": [[12.86, 0.0], [-2.05, 12.69]], "flat": {"shape": "a line", "raised_atoms": 0, "distances_between_neighbours_ang": [2.22], "each_atom's_nearest_in_the_slab_ang": ["O 1.98, H 2.19, H 2.21", "H 1.91, H 1.91, C 2.29"], "heights_over_the_clean_slab's_highest_atom_but_H_ang": [-2.11, -1.54], "largest_move_of_a_slab_atom_but_H_ang": 1.67, "bader_charge_e": 0.16, "atoms'_Hirshfeld_moments_muB": [0.0, 0.0], "moment_of_the_cell_muB": 0.0, "highest_filled_and_lowest_empty_level_on_the_mesh_from_the_vacuum_eV": [-4.49, -0.83], "binding_within_the_cluster_lifted_off_and_frozen_eV": 2.25, "binding_of_that_frozen_cluster_to_the_slab_eV": 1.71, "distance_to_its_periodic_image_ang": 11.4, "atoms_from_its_middle_ang": ["Cu 0.78 0.74 -0.28", "Cu -0.78 -0.74 0.28"], "nearest_slab_atoms_ang": ["H -1.85 -1.79 1.46", "H -2.48 -1.44 -0.23", "O 1.93 2.23 -0.89", "H 1.25 -1.31 -0.91", "H -1.31 1.04 -0.95", "C -2.65 -1.99 0.72", "H -0.46 2.88 0.43", "H 2.34 1.39 2.07", "H -3.57 -1.58 1.15", "H 3.63 0.12 0.69", "O 1.89 -1.95 -1.32", "H 1.09 2.63 2.14", "O -1.99 1.44 -1.55", "Si 1.96 2.64 -2.49", "C 2.15 2.46 1.96", "Si 2.73 3.15 0.33", "H -0.53 -3.72 -0.82", "H -2.12 2.36 0.69"]}}, "states_in_HSE06+D3(BJ)": {"flat": {"moment_of_the_cell_muB": 0.0, "highest_filled_and_lowest_empty_level_on_the_mesh_from_the_vacuum_eV": [-4.81, -0.67]}, "clean slab": {"band_edges_from_the_vacuum_on_a_2x2_mesh_through_Gamma_eV": [-7.51, -0.78]}}, "lone_adatom": {"binding_against_the_free_atom_eV": {"r²SCAN+rVV10": 0.72, "PBEsol": 0.57, "rev-vdW-DF2": 0.46, "HSE06+D3(BJ)": 0.47}, "in_r²SCAN+rVV10": {"each_atom's_nearest_in_the_slab_ang": ["O 2.06, H 2.36"], "heights_over_the_clean_slab's_highest_atom_but_H_ang": [-2.12], "largest_move_of_a_slab_atom_but_H_ang": 0.41, "bader_charge_e": 0.11, "atoms'_Hirshfeld_moments_muB": [0.6], "moment_of_the_cell_muB": 1.0, "highest_filled_and_lowest_empty_level_on_the_mesh_from_the_vacuum_eV": [-3.82, -2.35]}}, "free_atom's_unpaired_electrons": {"r²SCAN+rVV10": 1.0, "PBEsol": 1.0, "rev-vdW-DF2": 1.0, "HSE06+D3(BJ)": 1.0}, "bulk_metal_cohesive_energy_eV": {"r²SCAN+rVV10": 4.14, "PBEsol": 4.08, "rev-vdW-DF2": 3.6}, "clean_slab_in_r²SCAN+rVV10": {"band_edges_from_the_vacuum_on_a_2x2_mesh_through_Gamma_eV": [-6.86, -0.93]}, "notes_on_the_results": {"doubts": ["The lone adatom lies 2.1 Å below the slab's highest atom but H, and so in the surface or a hollow of it.", "Under the flat cluster, a slab atom over 4.5 Å away moved by 1.3 Å, so its energy may include a change of the surface itself.", "An atom of the flat cluster lies 2.1 Å below the slab's highest atom but H, and so in the surface or a hollow of it."]}, "run_times": ["relaxations with a learned potential, and not DFT, 6 runs (161 to 162 atoms): 1 to 14 s each on one shared H100.", "search for a cluster's structures on the learned potential PET-MAD-S v1.6.0, 2 runs (161 to 162 atoms): 965 to 1,274 s each on 8 vCPUs (AMD EPYC).", "search for a cluster's structures on the learned potential PET-OMat-S v1.0.0, 2 runs (161 to 162 atoms): 1,093 to 2,143 s each on 8 vCPUs (AMD EPYC).", "r²SCAN+rVV10 points of a first look at a cluster, in the DFT code, 13 runs (161 to 162 atoms): 116 to 258 s each on 8 vCPUs (AMD EPYC, Intel Xeon).", "r²SCAN+rVV10 points of a first look at a cluster (first steps chosen on PET-MAD-S v1.6.0, corrected to them), in the DFT code, 9 runs (161 to 162 atoms): 138 to 344 s each on 8 vCPUs (AMD EPYC, Intel Xeon).", "r²SCAN+rVV10 points of a first look at a cluster (first steps chosen on PET-OMat-S v1.0.0, corrected to them), in the DFT code, 6 runs (161 to 162 atoms): 130 to 415 s each on 8 vCPUs (AMD EPYC, Intel Xeon).", "r²SCAN+rVV10 points that relax a cluster (first steps chosen on PET-OMat-S v1.0.0, corrected to them), in the DFT code, 2 runs (162 atoms): 80 to 143 s each on 8 vCPUs (AMD EPYC, Intel Xeon).", "r²SCAN+rVV10 points that relax a cluster, in the DFT code, 7 runs (161 to 162 atoms): 143 to 601 s each on 8 vCPUs (AMD EPYC, Intel Xeon).", "r²SCAN+rVV10 points that relax a cluster (first steps chosen on PET-MAD-S v1.6.0, corrected to them), in the DFT code, 4 runs (162 atoms): 42 to 125 s each on 8 vCPUs (AMD EPYC, Intel Xeon).", "r²SCAN+rVV10 points that relax a cluster, with the search for lower states (first steps chosen on PET-OMat-S v1.0.0, corrected to them), in the DFT code (162 atoms): 587 s on 16 vCPUs (Intel Xeon).", "r²SCAN+rVV10 points that relax a cluster, with the search for lower states (first steps chosen on PET-MAD-S v1.6.0, corrected to them), in the DFT code (162 atoms): 391 s on 16 vCPUs (AMD EPYC).", "r²SCAN+rVV10 points that relax a cluster, with the search for lower states, in the DFT code, 3 runs (161 to 162 atoms): 379 to 1,072 s each on 16 vCPUs (Intel Xeon).", "search for a cluster's structures at the lone adatom's depth, on the learned potential PET-MAD-S v1.6.0 (162 atoms): 306 s on 16 vCPUs (AMD EPYC).", "search for a cluster's structures at the lone adatom's depth, on the learned potential PET-OMat-S v1.0.0 (162 atoms): 482 s on 16 vCPUs (AMD EPYC).", "PBEsol points that relax a cluster, with the search for lower states (first steps chosen on PET-OMat-S v1.0.0, corrected to them), in the DFT code (162 atoms): 176 s on 16 vCPUs (AMD EPYC).", "rev-vdW-DF2 points that relax a cluster, with the search for lower states (first steps chosen on PET-OMat-S v1.0.0, corrected to them), in the DFT code (162 atoms): 272 s on 16 vCPUs (Intel Xeon).", "HSE06+D3(BJ) single point of a cluster on its slab, with the search for lower states, in the DFT code, 2 runs (161 to 162 atoms): 55 to 56 s each on one H200.", "r²SCAN+rVV10 single points of a cluster lifted off its slab, with the search for lower states, in the DFT code (2 atoms): 37 s on 8 vCPUs (AMD EPYC).", "r²SCAN+rVV10 relaxation of a clean slab (160 atoms): 491 s on 16 vCPUs (Intel Xeon).", "test of whether clusters break a slab's bonds, on the learned potential PET-MAD-S v1.6.0 (164 atoms): 1,062 s on 4 vCPUs (AMD EPYC).", "test of whether clusters break a slab's bonds, on the learned potential PET-OMat-S v1.0.0 (164 atoms): 924 s on 4 vCPUs (AMD EPYC).", "drawing of a cluster's random starts, 14 runs (161 to 166 atoms): 2 to 3 s each on 4 vCPUs (AMD EPYC).", "PBEsol relaxation of a clean slab, 2 runs (160 atoms): 266 to 339 s each on 16 vCPUs (Intel Xeon).", "PBEsol points that relax a cluster, with the search for lower states, in the DFT code (161 atoms): 729 s on 16 vCPUs (Intel Xeon).", "rev-vdW-DF2 relaxation of a clean slab, 2 runs (160 atoms): 228 to 1,029 s each on 16 vCPUs (AMD EPYC, Intel Xeon).", "rev-vdW-DF2 points that relax a cluster, with the search for lower states, in the DFT code (161 atoms): 330 s on 16 vCPUs (Intel Xeon).", "r²SCAN+rVV10 single point of a clean slab, with the search for lower states, in the DFT code (160 atoms): 132 s on 16 vCPUs (AMD EPYC).", "r²SCAN+rVV10 states of a free atom in the DFT code (1 atoms): 40 s on 8 vCPUs (AMD EPYC).", "r²SCAN+rVV10 relaxation of a bulk metal in the DFT code (1 atoms): 10 s on 8 vCPUs (AMD EPYC).", "r²SCAN+rVV10 single point of a clean slab, for its band edges, in the DFT code (160 atoms): 9 s on one H200.", "PBEsol single point of a clean slab, with the search for lower states, in the DFT code (160 atoms): 150 s on 16 vCPUs (AMD EPYC).", "PBEsol states of a free atom in the DFT code (1 atoms): 11 s on 8 vCPUs (AMD EPYC).", "PBEsol relaxation of a bulk metal in the DFT code (1 atoms): 8 s on 8 vCPUs (AMD EPYC).", "rev-vdW-DF2 single point of a clean slab, with the search for lower states, in the DFT code (160 atoms): 121 s on 16 vCPUs (AMD EPYC).", "rev-vdW-DF2 states of a free atom in the DFT code (1 atoms): 20 s on 8 vCPUs (AMD EPYC).", "rev-vdW-DF2 relaxation of a bulk metal in the DFT code (1 atoms): 8 s on 8 vCPUs (AMD EPYC).", "HSE06+D3(BJ) single point of a clean slab, with the search for lower states, in the DFT code (160 atoms): 59 s on one H200.", "HSE06+D3(BJ) states of a free atom in the DFT code (1 atoms): 29 s on 8 vCPUs (AMD EPYC).", "HSE06+D3(BJ) single point of a clean slab, for its band edges, in the DFT code (160 atoms): 12 s on one H200."]}